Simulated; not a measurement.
{"series": "Reactions of AlH(CH3)Cl in the gas: exchange at Al–CH3", "what_changes": "the other molecule", "about": "These values are gathered from the members' own records, and the series may have further members that aren't given here. A pair of members is compared in the methods that have both. The methods disagree on it if two put it in opposite orders, each by more than any stated margin, and it's otherwise too close to tell if one is within that margin. Signs are counted likewise. A percentage is null where the mean size is within the margin. Agreement between methods doesn't show that they're right.", "quantities": [{"quantity": "the reaction's enthalpy at 298 K, in kJ/mol", "methods_and_checks": ["Single points in def2-TZVPD in PySCF, on ωB97X-D3(BJ) structures (or in a few cases ωB97X-V's) that the learned potential OrbMol-v2 proposed, with harmonic thermal terms. Each is one reaction of free molecules in the gas, which was listed by rule, and the pair may react faster in another way. Against measurements on small molecules, ωB97M-V missed three of our five marks. Its reaction enthalpies are off by 7 kJ/mol on average (8%) in 27 cases with no transition metal, which passed, and by 20 (24%) in 14 with one, which missed. Its 16 rates of abstraction are off threefold on average, which passed. Its 12 other rates are off twentyfold, and their changes between like cases by 106%, which missed. The worst are its only two of transition metals: Ti(NMe2)4 with NH3 is ten million times too slow, for no known reason, and Fe(CO)4 with H2, which changes spin, 20,000 times too fast. Its 20 activation energies are off by 7 kJ/mol (42%), which missed. In that order CCSD(T), which lacks that Ti case, is off by 6%, 16%, elevenfold, eightfold and 21%. Four more cases have no calculated rate. Nearly all the rates are of silanes and germanes, and none is of Mo, W, Ru, Rh or Ir, nor of an exchange between centres, a silylation, an addition to an oxo or a transfer of O."], "members": [{"member": "AlH(CH3)Cl + AlH3 → AlH2Cl + AlH2(CH3)", "note": "Its own record has doubts.", "ωB97M-V": 5.2, "PW6B95-D3(BJ)": 5.0, "PBE0-D3(BJ)": 5.3, "r²SCAN-D4": 5.1}, {"member": "AlH(CH3)Cl + BH3 → AlH2Cl + BH2CH3", "note": "Its own record has doubts.", "ωB97M-V": -6.5, "PW6B95-D3(BJ)": -7.8, "PBE0-D3(BJ)": -8.8, "r²SCAN-D4": -7.5}, {"member": "AlH(CH3)Cl + H2 → AlH2Cl + CH4", "ωB97M-V": -7.7, "PW6B95-D3(BJ)": -9.2, "PBE0-D3(BJ)": -8.0, "r²SCAN-D4": -4.3}, {"member": "AlH(CH3)Cl + HCl → AlHCl2 + CH4", "ωB97M-V": -152.2, "PW6B95-D3(BJ)": -156.1, "PBE0-D3(BJ)": -151.3, "r²SCAN-D4": -157.4}, {"member": "AlH(CH3)Cl + SiH4 → AlH2Cl + SiH3CH3", "ωB97M-V": 8.9, "PW6B95-D3(BJ)": 9.4, "PBE0-D3(BJ)": 8.8, "r²SCAN-D4": 10.5}], "agreement": {"margin": 4.0, "all methods": {"on_each_member's_sign": {"agree": 5, "disagree": 0}, "on_each_pair's_order": {"agree": 8, "disagree": 0, "too_close_to_tell": 2}}, "PW6B95-D3(BJ) against ωB97M-V": {"on_each_member's_sign": {"agree": 5, "disagree": 0}, "on_each_pair's_order": {"agree": 8, "disagree": 0, "too_close_to_tell": 2}, "mean_difference": -1.28, "mean_absolute_difference_as_percent_of_the_mean_size": 4.1, "mean_absolute_difference_in_changes_between_members_as_percent_of_their_mean_size": 3.0}, "PBE0-D3(BJ) against ωB97M-V": {"on_each_member's_sign": {"agree": 5, "disagree": 0}, "on_each_pair's_order": {"agree": 8, "disagree": 0, "too_close_to_tell": 2}, "mean_difference": -0.34, "mean_absolute_difference_as_percent_of_the_mean_size": 2.0, "mean_absolute_difference_in_changes_between_members_as_percent_of_their_mean_size": 2.0}, "r²SCAN-D4 against ωB97M-V": {"on_each_member's_sign": {"agree": 5, "disagree": 0}, "on_each_pair's_order": {"agree": 8, "disagree": 0, "too_close_to_tell": 2}, "mean_difference": -0.26, "mean_absolute_difference_as_percent_of_the_mean_size": 6.3, "mean_absolute_difference_in_changes_between_members_as_percent_of_their_mean_size": 5.9}}}, {"quantity": "the enthalpy of the fastest path's highest saddle over the free reactants at 298 K, in kJ/mol", "methods_and_checks": ["Single points in def2-TZVPD in PySCF, on ωB97X-D3(BJ) structures (or in a few cases ωB97X-V's) that the learned potential OrbMol-v2 proposed, with harmonic thermal terms. Each is one reaction of free molecules in the gas, which was listed by rule, and the pair may react faster in another way. Against measurements on small molecules, ωB97M-V missed three of our five marks. Its reaction enthalpies are off by 7 kJ/mol on average (8%) in 27 cases with no transition metal, which passed, and by 20 (24%) in 14 with one, which missed. Its 16 rates of abstraction are off threefold on average, which passed. Its 12 other rates are off twentyfold, and their changes between like cases by 106%, which missed. The worst are its only two of transition metals: Ti(NMe2)4 with NH3 is ten million times too slow, for no known reason, and Fe(CO)4 with H2, which changes spin, 20,000 times too fast. Its 20 activation energies are off by 7 kJ/mol (42%), which missed. In that order CCSD(T), which lacks that Ti case, is off by 6%, 16%, elevenfold, eightfold and 21%. Four more cases have no calculated rate. Nearly all the rates are of silanes and germanes, and none is of Mo, W, Ru, Rh or Ir, nor of an exchange between centres, a silylation, an addition to an oxo or a transfer of O."], "members": [{"member": "AlH(CH3)Cl + H2 → AlH2Cl + CH4", "ωB97M-V": 125.8, "PW6B95-D3(BJ)": 120.2, "PBE0-D3(BJ)": 106.4, "r²SCAN-D4": 103.2}, {"member": "AlH(CH3)Cl + HCl → AlHCl2 + CH4", "ωB97M-V": 9.1, "PW6B95-D3(BJ)": 4.0, "PBE0-D3(BJ)": -6.6, "r²SCAN-D4": -12.7}, {"member": "AlH(CH3)Cl + SiH4 → AlH2Cl + SiH3CH3", "ωB97M-V": 100.6, "PW6B95-D3(BJ)": 90.4, "PBE0-D3(BJ)": 84.6, "r²SCAN-D4": 85.3}], "agreement": {"margin": 4.0, "all methods": {"on_each_member's_sign": {"agree": 2, "disagree": 1}, "on_each_pair's_order": {"agree": 3, "disagree": 0}}, "PW6B95-D3(BJ) against ωB97M-V": {"on_each_member's_sign": {"agree": 2, "disagree": 0, "too_close_to_tell": 1}, "on_each_pair's_order": {"agree": 3, "disagree": 0}, "mean_difference": -6.97, "mean_absolute_difference_as_percent_of_the_mean_size": 8.9, "mean_absolute_difference_in_changes_between_members_as_percent_of_their_mean_size": 4.4}, "PBE0-D3(BJ) against ωB97M-V": {"on_each_member's_sign": {"agree": 2, "disagree": 1}, "on_each_pair's_order": {"agree": 3, "disagree": 0}, "mean_difference": -17.0, "mean_absolute_difference_as_percent_of_the_mean_size": 21.7, "mean_absolute_difference_in_changes_between_members_as_percent_of_their_mean_size": 3.2}, "r²SCAN-D4 against ωB97M-V": {"on_each_member's_sign": {"agree": 2, "disagree": 1}, "on_each_pair's_order": {"agree": 3, "disagree": 0}, "mean_difference": -19.9, "mean_absolute_difference_as_percent_of_the_mean_size": 25.4, "mean_absolute_difference_in_changes_between_members_as_percent_of_their_mean_size": 6.3}}}]}